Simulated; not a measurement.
{"material": "Ima2 Ca₂Al₂O₅(010) on R-3 MgTiO₃(10-14)", "family": "junctions of semiconductors and insulators", "design": {"substrate": "MgTiO3", "film": "Ca2Al2O5", "fit": 1}, "method": "One abrupt interface between two stoichiometric slabs in vacuum, at 0 K, with the film strained to the substrate. Indices are on the axes of each space group's standard setting. Each crystal was relaxed beforehand in r²SCAN+rVV10 in VASP. The learned potential PET-MAD ranked its faces and endings, and with D3 chose the arrangement, and but for magnetic metals and some other magnets set the film's thinning and inner displacements and each slab's far face, which DFT holds as they are. r²SCAN+rVV10 in our DFT code (PAW, 480 eV, dipole correction) relaxed up to 6 Å on each side of the interface, and the same atoms of each slab alone, for up to three pairs of endings. The values are those of the pair with the highest work of separation less the cost of its two cuts, which is the potential's less what the bare slabs gain in DFT. Band edges are those of the unstrained bulk crystals in HSE06, plus any spin–orbit shift from r²SCAN in VASP, lined up by the atoms' potentials in each slab's middle, and followed to the interface along any field there.", "check_against_measurements": {"summary": "The valence offsets were compared with published measurements on 103 pairs, whatever face was measured, and the conduction offsets on 40, many of them derived from measured gaps. They were 0.91 and 0.93 eV off (root mean square). Half of the valence offsets were within 0.38 eV, but 19 missed by over 1 eV, and the worst by 3.9 eV. Sorted afterwards, those with a face that is said to be made neutral by a partly filled plane, or with a warning of a field, did no better than predicting no change, and those with a gap of over 6 eV were about 1.2 eV off. The work and the dipole are unchecked. About a fifth of the library was added after this comparison: most of its magnets, ordered alloys and semimetals, every crystal of over 24 atoms, and those with Pr, Nd or a noble gas.", "properties": {"valence offset": {"bar": "missed, with a mean error in a change of 0.92 eV, against a bar of 0.35 and 1.76 for predicting no change", "least_change_taken_as_resolved": "0.95 eV"}, "conduction offset": {"bar": "missed, with a mean error in a change of 0.70 eV, against a bar of 0.35 and 1.42 for predicting no change", "least_change_taken_as_resolved": "0.95 eV"}}}, "known_limit": "Our DFT code often warns that a k-mesh, which is shifted off Γ, lacks the crystal's symmetry. For 107 bulk crystals with that warning, the HSE06 gaps were within 0.1 eV of VASP's. Its effect on the slabs is untested.", "warnings": ["Nothing tests how far the two crystals would react in time, or whether this interface could be grown. Other faces, endings or oxygen contents can give very different values."], "caution": "Some of these results are doubtful; see the notes after them.", "substrate": {"formula": "MgTiO3", "space_group": "R-3", "lattice_lengths_A": [5.045, 5.045, 13.805], "face": "(10-14)", "cells_in_the_ending": 1, "outer_planes_before_relaxing": "O, O₂ at 0.7 Å, MgTi at 1.1 Å, MgTi at 1.5 Å (the cut goes through a plane of O₂, and leaves it partly filled, with O)", "on_the_relaxed_bare_face": "each element's outermost atom lies at a depth of 0.0 Å for O, 1.0 Å for Ti and 1.1 Å for Mg", "hse06_gap_eV": 5.27, "r2scan_rvv10_gap_without_spin_orbit_coupling_eV": 4.02, "spin_orbit_coupling_included": false, "bare_ionisation_energy_eV": 8.4, "bare_electron_affinity_eV": 3.14}, "film": {"formula": "Ca2Al2O5", "space_group": "Ima2", "lattice_lengths_A": [14.377, 5.391, 5.214], "face": "(010)", "cells_in_the_ending": 1, "outer_planes_before_relaxing": "O₂, O at 0.6 Å, Ca₂AlO₂ at 1.1 Å, Ca₂Al₂O₂ at 1.5 Å (the cut goes through a plane of O₄, and leaves it partly filled, with O₂)", "on_the_relaxed_bare_face": "each element's outermost atom lies at a depth of 0.0 Å for O, 0.8 Å for Al and 0.8 Å for Ca", "note": "The lattice lengths are the unstrained crystal's, and the bare levels the strained film's.", "hse06_gap_eV": 5.29, "r2scan_rvv10_gap_without_spin_orbit_coupling_eV": 4.25, "spin_orbit_coupling_included": false, "bare_ionisation_energy_eV": 7.06, "bare_electron_affinity_eV": 1.77}, "fit": "1 cell of Ca₂Al₂O₅(010) on 2 of MgTiO₃(10-14), with [001] along [1-210], in 74.9 Å² and 266 atoms; the film is strained by +3.3% and −3.2% in the plane and −0.5% along its normal", "values": {"valence_offset_eV": 2.01, "conduction_offset_eV": 2.03, "work_of_separation_J_per_m2": 2.36, "shortest_distance_across_A": 1.83, "interface_dipole_eV": 0.67, "alignment": "staggered (type II), with the lower conduction edge in MgTiO₃ and the higher valence edge in Ca₂Al₂O₅"}, "standard_errors": {}, "definitions": {"valence_offset_eV": "The film's valence edge less the substrate's.", "conduction_offset_eV": "The film's conduction edge less the substrate's.", "work_of_separation_J_per_m2": "The energy to part the interface into two relaxed slabs, with the film still strained.", "shortest_distance_across_A": "The shortest distance between an atom of the substrate and one of the film.", "interface_dipole_eV": "How far joining raises the film's levels against the substrate's, from where a common vacuum level puts them."}, "search": ["the learned potential PET-MAD, with D3's dispersion, relaxed 32 placings, and has a work of separation of 2.58 J/m² for this one", "MgTiO₃ ends, before relaxing and in one cell of its face, in O, O₂ at 0.7 Å, MgTi at 1.1 Å, MgTi at 1.5 Å (the cut goes through a plane of O₂, and leaves it partly filled, with O)", "Ca₂Al₂O₅ ends, before relaxing and in one cell of its face, in O₂, O at 0.6 Å, Ca₂AlO₂ at 1.1 Å, Ca₂Al₂O₂ at 1.5 Å (the cut goes through a plane of O₄, and leaves it partly filled, with O₂)"], "other_endings": [], "bonding": "shortest distance across 1.83 Å (Al–O, the film's atom first); contacts within 1.17 times their covalent radii and 0.7 Å of both atoms' shortest: Al–O 8.0 per nm² at 1.83–2.17 Å, O–Mg 8.0 per nm² at 1.91–2.21 Å, O–Ti 2.7 per nm² at 1.97–2.03 Å, Ca–O 4.0 per nm² at 2.34–2.72 Å, Al–Mg 2.7 per nm² at 2.71–2.72 Å, Ca–Ti 2.7 per nm² at 3.57–3.64 Å", "structure": {"cell_A": [[5.045, 0.0, 0.0], [0.0, 14.847, 0.0], [0.0, 0.0, 50.4]], "symbols": "O O O Mg Ti Ti Mg O O O O O O Mg Ti Ti Mg O O O O O O Mg Ti Ti Mg O O O O O O Mg Ti Ti Mg O O O O O O Mg Ti Ti Mg O O O O O O Mg Ti Ti Mg O O O O O O Mg Ti Ti Mg O O O O O O Mg Ti Ti Mg O O O O O O Mg Ti Ti Mg O O O O O O Mg Ti Ti Mg O O O O O O Mg Ti Ti Mg O O O O O O Mg Ti Ti Mg O O O O O O Mg Ti Ti Mg O O O O O O Mg Ti Ti Mg O O O O O O Al O O Ca Ca Al Al Ca Ca O O Al O O O O O O Al O O Ca Ca Al Al Ca Ca O O Al O O O O O O Al O O Ca Ca Al Al Ca Ca O O Al O O O O O O Al O O Ca Ca Al Al Ca Ca O O Al O O O O O O Al O O Ca Ca Al Al Ca Ca O O Al O O O O O O Al O O Ca Ca Al Al Ca Ca O O Al O O O O O O Al O O Ca Ca Al Al Ca Ca O O Al O O O", "substrate_atoms": 140, "positions_from_the_learned_potential_A": [[1.51, 0.13, 6.71], [0.62, 4.9, 7.38], [4.23, 1.17, 7.36], [0.09, 2.91, 7.83], [0.16, 6.67, 7.68], [2.6, 0.72, 8.0], [2.42, 4.56, 8.27], [3.39, 6.3, 8.32], [1.93, 2.53, 8.38], [1.0, 7.2, 9.21], [4.06, 3.64, 9.35], [3.24, 0.96, 10.08], [1.68, 4.57, 10.15], [2.54, 6.42, 10.4], [2.54, 2.63, 10.39], [0.0, 4.19, 10.84], [0.01, 0.45, 10.84], [0.85, 2.29, 11.11], [4.35, 5.88, 11.17], [3.52, 3.23, 11.88], [1.54, 7.03, 12.06], [0.7, 4.38, 12.8], [4.2, 0.55, 12.81], [0.0, 2.38, 13.11], [5.04, 6.08, 13.12], [2.52, 0.18, 13.54], [2.52, 3.89, 13.55], [3.36, 5.71, 13.85], [1.83, 1.89, 13.87], [0.98, 6.66, 14.6], [4.06, 3.03, 14.77], [3.22, 0.38, 15.51], [1.68, 3.98, 15.52], [2.52, 5.8, 15.82], [2.52, 2.09, 15.83], [0.0, 3.61, 16.25], [5.04, 7.31, 16.26], [0.84, 1.72, 16.56], [4.35, 5.31, 16.57], [3.51, 2.67, 17.31], [1.54, 6.46, 17.48], [0.7, 3.81, 18.21], [4.2, 7.4, 18.23], [0.0, 1.81, 18.53], [5.04, 5.51, 18.54], [2.52, 7.04, 18.96], [2.52, 3.32, 18.97], [3.36, 5.15, 19.27], [1.83, 1.32, 19.28], [0.99, 6.09, 20.03], [4.06, 2.46, 20.19], [3.21, 7.23, 20.94], [1.67, 3.41, 20.95], [2.52, 5.25, 21.25], [2.51, 1.51, 21.24], [5.04, 3.02, 21.64], [5.03, 6.72, 21.66], [0.83, 1.15, 21.96], [4.36, 4.73, 22.01], [3.48, 2.12, 22.7], [1.55, 5.92, 22.97], [0.72, 3.21, 23.66], [4.17, 6.77, 23.67], [5.01, 1.24, 23.88], [0.08, 4.92, 23.93], [2.5, 6.6, 24.47], [2.58, 2.7, 24.46], [3.5, 4.59, 24.85], [1.6, 0.75, 24.87], [1.08, 5.27, 25.45], [1.51, 7.56, 6.71], [0.62, 12.32, 7.38], [4.23, 8.6, 7.36], [0.09, 10.33, 7.83], [0.16, 14.09, 7.68], [2.6, 8.15, 8.0], [2.42, 11.98, 8.27], [3.39, 13.73, 8.32], [1.93, 9.95, 8.38], [1.0, 14.62, 9.21], [4.06, 11.06, 9.35], [3.24, 8.38, 10.08], [1.68, 11.99, 10.15], [2.54, 13.85, 10.4], [2.54, 10.05, 10.39], [0.0, 11.61, 10.84], [0.01, 7.88, 10.84], [0.85, 9.71, 11.11], [4.35, 13.31, 11.17], [3.52, 10.65, 11.88], [1.54, 14.45, 12.06], [0.7, 11.8, 12.8], [4.2, 7.97, 12.81], [0.0, 9.8, 13.11], [5.04, 13.5, 13.12], [2.52, 7.6, 13.54], [2.52, 11.31, 13.55], [3.36, 13.14, 13.85], [1.83, 9.31, 13.87], [0.98, 14.08, 14.6], [4.06, 10.45, 14.77], [3.22, 7.81, 15.51], [1.68, 11.4, 15.52], [2.52, 13.23, 15.82], [2.52, 9.51, 15.83], [0.0, 11.03, 16.25], [5.04, 14.74, 16.26], [0.84, 9.14, 16.56], [4.35, 12.74, 16.57], [3.51, 10.09, 17.31], [1.54, 13.88, 17.48], [0.7, 11.23, 18.21], [4.2, 14.83, 18.23], [0.0, 9.23, 18.53], [5.04, 12.94, 18.54], [2.52, 14.46, 18.96], [2.52, 10.74, 18.97], [3.36, 12.57, 19.27], [1.83, 8.74, 19.28], [0.99, 13.52, 20.02], [4.05, 9.88, 20.19], [3.22, 14.67, 20.93], [1.67, 10.83, 20.95], [2.51, 12.67, 21.24], [2.5, 8.93, 21.23], [5.03, 10.45, 21.65], [5.04, 14.16, 21.67], [0.82, 8.55, 21.96], [4.35, 12.15, 21.98], [3.48, 9.52, 22.7], [1.53, 13.35, 22.91], [0.69, 10.61, 23.65], [4.18, 14.23, 23.67], [5.01, 8.63, 23.84], [0.04, 12.35, 23.91], [2.5, 13.97, 24.43], [2.59, 10.17, 24.42], [3.46, 12.04, 24.76], [1.6, 8.16, 24.86], [1.09, 12.71, 25.38], [3.92, 1.1, 43.69], [3.92, 8.58, 43.69], [4.51, 12.26, 43.32], [2.88, 12.25, 42.86], [2.38, 6.45, 42.86], [2.37, 3.23, 42.85], [0.03, 6.92, 42.82], [0.03, 2.76, 42.81], [2.69, 8.29, 42.5], [2.7, 1.4, 42.5], [0.01, 10.23, 42.62], [0.01, 14.28, 42.63], [2.33, 10.7, 42.37], [2.32, 13.79, 42.37], [2.74, 4.84, 42.23], [4.52, 4.84, 41.97], [3.74, 1.35, 41.09], [3.74, 8.33, 41.09], [1.2, 8.42, 41.46], [1.2, 1.25, 41.47], [2.03, 4.84, 40.61], [0.26, 4.84, 40.34], [4.98, 13.88, 40.22], [4.98, 10.64, 40.22], [2.55, 14.36, 40.11], [2.55, 10.16, 40.11], [0.02, 1.08, 39.94], [0.02, 8.58, 39.94], [2.56, 2.77, 39.75], [2.56, 6.91, 39.76], [5.02, 3.26, 39.64], [5.02, 6.42, 39.64], [0.26, 12.26, 39.57], [2.03, 12.26, 39.26], [1.33, 8.67, 38.67], [1.33, 1.0, 38.67], [3.85, 0.99, 38.53], [3.85, 8.68, 38.53], [4.56, 12.26, 37.95], [2.8, 12.26, 37.66], [2.49, 6.44, 37.53], [2.49, 3.23, 37.53], [0.05, 6.95, 37.38], [0.05, 2.72, 37.38], [2.55, 8.55, 37.26], [2.55, 1.12, 37.26], [0.05, 10.15, 37.14], [0.05, 14.38, 37.14], [2.49, 10.65, 37.0], [2.49, 13.87, 37.0], [2.8, 4.84, 36.87], [4.56, 4.84, 36.58], [3.82, 1.25, 35.93], [3.82, 8.42, 35.93], [1.29, 8.42, 35.91], [1.29, 1.25, 35.91], [2.04, 4.84, 35.26], [0.28, 4.84, 34.97], [5.01, 13.87, 34.85], [5.01, 10.65, 34.84], [2.57, 14.38, 34.7], [2.57, 10.14, 34.7], [0.03, 1.13, 34.58], [0.03, 8.55, 34.58], [2.57, 2.72, 34.46], [2.57, 6.95, 34.46], [5.01, 3.23, 34.32], [5.01, 6.44, 34.31], [0.28, 12.26, 34.19], [2.04, 12.26, 33.9], [1.29, 8.68, 33.25], [1.29, 1.0, 33.25], [3.82, 1.0, 33.23], [3.82, 8.68, 33.23], [4.56, 12.26, 32.58], [2.8, 12.26, 32.29], [2.49, 6.44, 32.16], [2.49, 3.23, 32.16], [0.05, 6.95, 32.02], [0.05, 2.72, 32.02], [2.55, 8.55, 31.9], [2.55, 1.12, 31.9], [0.05, 10.15, 31.78], [0.05, 14.38, 31.78], [2.49, 10.65, 31.64], [2.49, 13.87, 31.63], [2.8, 4.84, 31.51], [4.56, 4.84, 31.22], [3.84, 1.25, 30.64], [3.84, 8.43, 30.64], [1.34, 8.49, 30.57], [1.34, 1.15, 30.58], [1.99, 4.86, 29.91], [0.16, 4.83, 29.49], [4.96, 13.88, 29.52], [0.01, 10.66, 29.52], [2.58, 14.33, 29.33], [2.56, 10.25, 29.32], [0.05, 1.17, 29.31], [0.05, 8.47, 29.3], [2.57, 2.74, 29.22], [2.6, 6.95, 29.22], [0.18, 3.05, 29.23], [0.1, 6.6, 29.16], [0.18, 12.28, 28.86], [1.84, 12.34, 28.31], [1.27, 8.54, 27.85], [1.27, 0.94, 27.86], [3.8, 1.11, 28.03], [3.8, 8.69, 28.04], [4.28, 12.21, 27.4], [2.65, 12.24, 26.66], [2.77, 6.64, 26.51], [2.23, 3.08, 26.63], [0.03, 6.89, 26.81], [0.01, 2.88, 26.91], [2.65, 8.63, 26.65], [2.64, 1.12, 26.65], [0.05, 10.25, 26.73], [0.05, 14.35, 26.64], [2.29, 10.45, 26.42], [2.84, 14.09, 26.37], [2.77, 4.78, 26.52], [4.07, 4.77, 27.75], [3.97, 1.56, 25.46], [3.98, 8.84, 25.43]], "relaxed_positions_A": [[1.51, 0.13, 6.71], [0.62, 4.9, 7.38], [4.23, 1.17, 7.36], [0.09, 2.91, 7.83], [0.16, 6.67, 7.68], [2.6, 0.72, 8.0], [2.42, 4.56, 8.27], [3.39, 6.3, 8.32], [1.93, 2.53, 8.38], [1.0, 7.2, 9.21], [4.06, 3.64, 9.35], [3.24, 0.96, 10.08], [1.68, 4.57, 10.15], [2.54, 6.42, 10.4], [2.54, 2.63, 10.39], [0.0, 4.19, 10.84], [0.01, 0.45, 10.84], [0.85, 2.29, 11.11], [4.35, 5.88, 11.17], [3.52, 3.23, 11.88], [1.54, 7.03, 12.06], [0.7, 4.38, 12.8], [4.2, 0.55, 12.81], [0.0, 2.38, 13.11], [5.04, 6.08, 13.12], [2.52, 0.18, 13.54], [2.52, 3.89, 13.55], [3.36, 5.71, 13.85], [1.83, 1.89, 13.87], [0.98, 6.66, 14.6], [4.06, 3.03, 14.77], [3.22, 0.38, 15.51], [1.68, 3.98, 15.52], [2.52, 5.8, 15.82], [2.52, 2.09, 15.83], [0.0, 3.61, 16.25], [5.04, 7.31, 16.26], [0.84, 1.72, 16.56], [4.35, 5.31, 16.57], [3.51, 2.67, 17.31], [1.54, 6.46, 17.48], [0.7, 3.81, 18.21], [4.2, 7.4, 18.23], [0.0, 1.81, 18.53], [5.04, 5.51, 18.54], [2.52, 7.04, 18.96], [2.52, 3.32, 18.97], [3.36, 5.15, 19.27], [1.83, 1.32, 19.28], [0.98, 6.09, 20.02], [4.06, 2.46, 20.19], [3.21, 7.23, 20.93], [1.67, 3.41, 20.94], [2.52, 5.24, 21.27], [2.51, 1.52, 21.24], [5.04, 3.03, 21.65], [5.03, 6.73, 21.67], [0.83, 1.15, 21.96], [4.36, 4.73, 22.0], [3.48, 2.11, 22.71], [1.55, 5.93, 22.98], [0.73, 3.22, 23.65], [4.18, 6.78, 23.66], [5.01, 1.24, 23.89], [0.08, 4.93, 23.94], [2.5, 6.62, 24.48], [2.58, 2.69, 24.47], [3.5, 4.58, 24.84], [1.62, 0.76, 24.87], [1.08, 5.27, 25.46], [1.51, 7.56, 6.71], [0.62, 12.32, 7.38], [4.23, 8.6, 7.36], [0.09, 10.33, 7.83], [0.16, 14.09, 7.68], [2.6, 8.15, 8.0], [2.42, 11.98, 8.27], [3.39, 13.73, 8.32], [1.93, 9.95, 8.38], [1.0, 14.62, 9.21], [4.06, 11.06, 9.35], [3.24, 8.38, 10.08], [1.68, 11.99, 10.15], [2.54, 13.85, 10.4], [2.54, 10.05, 10.39], [0.0, 11.61, 10.84], [0.01, 7.88, 10.84], [0.85, 9.71, 11.11], [4.35, 13.31, 11.17], [3.52, 10.65, 11.88], [1.54, 14.45, 12.06], [0.7, 11.8, 12.8], [4.2, 7.97, 12.81], [0.0, 9.8, 13.11], [5.04, 13.5, 13.12], [2.52, 7.6, 13.54], [2.52, 11.31, 13.55], [3.36, 13.14, 13.85], [1.83, 9.31, 13.87], [0.98, 14.08, 14.6], [4.06, 10.45, 14.77], [3.22, 7.81, 15.51], [1.68, 11.4, 15.52], [2.52, 13.23, 15.82], [2.52, 9.51, 15.83], [0.0, 11.03, 16.25], [5.04, 14.74, 16.26], [0.84, 9.14, 16.56], [4.35, 12.74, 16.57], [3.51, 10.09, 17.31], [1.54, 13.88, 17.48], [0.7, 11.23, 18.21], [4.2, 14.83, 18.23], [0.0, 9.23, 18.53], [5.04, 12.94, 18.54], [2.52, 14.46, 18.96], [2.52, 10.74, 18.97], [3.36, 12.57, 19.27], [1.83, 8.74, 19.28], [0.98, 13.52, 20.01], [4.05, 9.88, 20.19], [3.22, 14.67, 20.92], [1.67, 10.83, 20.94], [2.51, 12.67, 21.26], [2.5, 8.94, 21.24], [5.03, 10.46, 21.66], [5.04, 14.16, 21.68], [0.83, 8.55, 21.95], [4.35, 12.15, 21.98], [3.47, 9.52, 22.71], [1.53, 13.35, 22.92], [0.69, 10.62, 23.64], [4.19, 14.24, 23.66], [5.01, 8.63, 23.86], [0.04, 12.36, 23.93], [2.5, 13.98, 24.45], [2.59, 10.17, 24.44], [3.46, 12.05, 24.77], [1.62, 8.18, 24.84], [1.09, 12.72, 25.39], [3.92, 1.1, 43.75], [3.93, 8.58, 43.75], [4.52, 12.26, 43.38], [2.88, 12.25, 42.92], [2.38, 6.45, 42.91], [2.38, 3.24, 42.91], [0.04, 6.92, 42.88], [0.04, 2.76, 42.87], [2.7, 8.29, 42.56], [2.7, 1.4, 42.56], [0.02, 10.23, 42.68], [0.02, 14.29, 42.68], [2.33, 10.71, 42.43], [2.33, 13.79, 42.42], [2.75, 4.84, 42.29], [4.53, 4.84, 42.02], [3.74, 1.35, 41.15], [3.74, 8.33, 41.15], [1.21, 8.42, 41.52], [1.21, 1.25, 41.53], [2.03, 4.84, 40.67], [0.27, 4.84, 40.4], [4.98, 13.88, 40.28], [4.98, 10.65, 40.28], [2.55, 14.37, 40.17], [2.55, 10.16, 40.17], [0.02, 1.09, 40.0], [0.02, 8.58, 40.0], [2.56, 2.77, 39.81], [2.56, 6.91, 39.82], [5.02, 3.27, 39.7], [5.02, 6.42, 39.7], [0.27, 12.26, 39.63], [2.03, 12.26, 39.32], [1.33, 8.68, 38.73], [1.33, 1.0, 38.73], [3.86, 0.99, 38.59], [3.86, 8.69, 38.59], [4.57, 12.26, 38.0], [2.81, 12.26, 37.71], [2.49, 6.45, 37.59], [2.49, 3.23, 37.58], [0.05, 6.96, 37.44], [0.05, 2.72, 37.44], [2.55, 8.55, 37.32], [2.55, 1.13, 37.32], [0.05, 10.15, 37.2], [0.05, 14.38, 37.2], [2.49, 10.66, 37.06], [2.49, 13.87, 37.06], [2.81, 4.84, 36.93], [4.57, 4.84, 36.64], [3.82, 1.26, 35.99], [3.82, 8.42, 35.99], [1.3, 8.42, 35.97], [1.3, 1.25, 35.97], [2.05, 4.84, 35.32], [0.29, 4.84, 35.03], [5.02, 13.87, 34.91], [5.01, 10.66, 34.9], [2.58, 14.38, 34.76], [2.57, 10.15, 34.76], [0.03, 1.13, 34.64], [0.03, 8.55, 34.64], [2.57, 2.72, 34.52], [2.58, 6.95, 34.52], [5.02, 3.23, 34.38], [5.02, 6.45, 34.37], [0.29, 12.26, 34.25], [2.05, 12.26, 33.96], [1.3, 8.68, 33.31], [1.3, 1.0, 33.31], [3.82, 1.0, 33.29], [3.82, 8.68, 33.29], [4.57, 12.26, 32.64], [2.81, 12.26, 32.35], [2.49, 6.45, 32.22], [2.49, 3.23, 32.22], [0.05, 6.96, 32.08], [0.05, 2.72, 32.08], [2.55, 8.55, 31.96], [2.55, 1.13, 31.96], [0.05, 10.15, 31.84], [0.05, 14.38, 31.84], [2.49, 10.66, 31.7], [2.49, 13.87, 31.69], [2.81, 4.84, 31.56], [4.57, 4.84, 31.27], [3.84, 1.26, 30.69], [3.85, 8.44, 30.69], [1.35, 8.5, 30.6], [1.35, 1.16, 30.61], [2.01, 4.86, 29.96], [0.18, 4.83, 29.57], [4.96, 13.88, 29.55], [0.01, 10.66, 29.55], [2.58, 14.34, 29.39], [2.56, 10.24, 29.39], [0.05, 1.18, 29.35], [0.06, 8.47, 29.35], [2.57, 2.74, 29.28], [2.6, 6.95, 29.28], [0.18, 3.07, 29.26], [0.11, 6.59, 29.2], [0.18, 12.29, 28.9], [1.85, 12.35, 28.34], [1.27, 8.53, 27.87], [1.28, 0.95, 27.89], [3.8, 1.12, 28.07], [3.8, 8.68, 28.08], [4.29, 12.21, 27.43], [2.65, 12.24, 26.7], [2.76, 6.65, 26.49], [2.22, 3.07, 26.62], [0.02, 6.86, 26.88], [-0.0, 2.89, 26.95], [2.65, 8.64, 26.69], [2.64, 1.13, 26.68], [0.05, 10.24, 26.8], [0.05, 14.35, 26.7], [2.28, 10.46, 26.44], [2.84, 14.08, 26.38], [2.77, 4.78, 26.51], [4.04, 4.78, 27.74], [3.98, 1.56, 25.49], [3.99, 8.84, 25.46]], "largest_force_eV_per_A": 0.012}, "notes_on_the_results": {"warnings": ["MgTiO₃'s bare levels, and so the dipole, are those of its partly filled plane, and may be far from a real surface's. So may the line-up, where the crystals hardly bond.", "Ca₂Al₂O₅'s bare levels, and so the dipole, are those of its partly filled plane, and may be far from a real surface's. So may the line-up, where the crystals hardly bond.", "The joined cell has rearranged, moving an atom of O in Ca₂Al₂O₅ by 1.9 Å, and another search could end elsewhere."]}, "run_times": ["structure search with the learned potential PET-MAD and D3 (266 atoms): 766 s on 16 vCPUs (AMD EPYC).", "r²SCAN+rVV10 potentials and edges of a bulk crystal in our DFT code, 2 runs (10 to 18 atoms): 5 to 8 s each on 16 vCPUs (AMD EPYC).", "HSE06 band edges of a bulk crystal in our DFT code, 2 runs (10 to 18 atoms): 7 to 14 s each on 16 vCPUs (AMD EPYC).", "r²SCAN+rVV10 relaxation of a slab in our DFT code, 3 runs (126 to 266 atoms): 246 to 2,032 s each on 16 vCPUs (Intel Xeon).", "r²SCAN+rVV10 single point of a slab in our DFT code, 3 runs (126 to 266 atoms): 62 to 954 s each on 16 vCPUs (AMD EPYC, Intel Xeon)."]}